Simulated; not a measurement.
{"series": "A film of polar (Pca2₁) Hf₀.₅Zr₀.₅O₂ (001), 8 cation planes thick, at the polar bulk's lattice, between two like electrodes, polarised upwards, with one added O atom between cation planes 3 and 4", "what_changes": "both electrodes", "about": "These values are gathered from the members' own records, and the series may have further members that aren't given here. A pair of members is compared in the methods that have both. The methods disagree on it if two put it in opposite orders, each by more than any stated margin, and it's otherwise too close to tell if one is within that margin. Signs are counted likewise. A percentage is null where the mean size is within the margin. Agreement between methods doesn't show that they're right.", "quantities": [{"quantity": "the energy to make the defect, in eV, against half of O₂", "methods_and_checks": ["Each is a shorted, periodic stack at 0 K, relaxed in r²SCAN+rVV10 in VASP from one domain, with interfaces that the learned potential PET-MAD proposed. The other methods are single points on that structure. The electrodes are strained onto the film, by amounts and in cells that can differ between members. An alloy is one ordered arrangement. A stack with an electrode of pure Fe, Co or Ni has collinear spin, and any other has no spin, even if it's magnetic. A defect can trade electrons with the electrodes, and a charged one is then a sheet of charge, which can cost more than a dilute one would. These energies have no measured values to be checked against. Faces of nearly the same energy can have very different barriers, and the search can miss a lower one. Between HfO₂, Hf₀.₅Zr₀.₅O₂ and ZrO₂ on one electrode, beyond the usual shift between those films, 30% of the barriers differed by over 0.25 eV (14% of their mean), and the worst by 2.5 eV, which can reverse the change on switching. So such a difference may come from the face that was found, and not from the film or electrode."], "members": [{"member": "Mo(110)", "note": "There is one in 79 Å², and the atom is 7.0 Å above the bottom cation plane. Its cell has 79 Å², with an electrode strained by up to 3%. It has doubts on a change in the film itself.", "r²SCAN+rVV10": -1.59, "PBEsol": -1.42, "LDA": -1.78, "RPBE": -1.1}, {"member": "Ti-ended TiN(111)", "note": "There is one in 79 Å², and the atom is 7.1 Å above the bottom cation plane. Its cell has 79 Å², with an electrode strained by up to 1%.", "r²SCAN+rVV10": -3.12, "PBEsol": -2.77, "LDA": -3.17, "RPBE": -2.26}, {"member": "W(110)", "note": "There is one in 79 Å², and the atom is 6.6 Å above the bottom cation plane. Its cell has 79 Å², with an electrode strained by up to 2%. It has doubts on large moves of the atoms near its defect and a change in the film itself.", "r²SCAN+rVV10": -1.35, "PBEsol": -1.22, "LDA": -1.62, "RPBE": -0.76}], "agreement": {"margin": 0.05, "all methods": {"on_each_member's_sign": {"agree": 3, "disagree": 0}, "on_each_pair's_order": {"agree": 3, "disagree": 0}}, "PBEsol against r²SCAN+rVV10": {"on_each_member's_sign": {"agree": 3, "disagree": 0}, "on_each_pair's_order": {"agree": 3, "disagree": 0}, "mean_difference": 0.217, "mean_absolute_difference_as_percent_of_the_mean_size": 10.7, "mean_absolute_difference_in_changes_between_members_as_percent_of_their_mean_size": 12.4}, "LDA against r²SCAN+rVV10": {"on_each_member's_sign": {"agree": 3, "disagree": 0}, "on_each_pair's_order": {"agree": 3, "disagree": 0}, "mean_difference": -0.17, "mean_absolute_difference_as_percent_of_the_mean_size": 8.4, "mean_absolute_difference_in_changes_between_members_as_percent_of_their_mean_size": 12.4}, "RPBE against r²SCAN+rVV10": {"on_each_member's_sign": {"agree": 3, "disagree": 0}, "on_each_pair's_order": {"agree": 3, "disagree": 0}, "mean_difference": 0.647, "mean_absolute_difference_as_percent_of_the_mean_size": 32.0, "mean_absolute_difference_in_changes_between_members_as_percent_of_their_mean_size": 20.9}}}]}